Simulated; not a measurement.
{"material": "P-42₁m BaS₃(001) on R-3m SrZrN₂(10-14)", "family": "junctions of semiconductors and insulators", "design": {"substrate": "SrZrN2", "film": "BaS3", "fit": 1}, "method": "One abrupt interface between two stoichiometric slabs in vacuum, at 0 K, with the film strained to the substrate. Indices are on the axes of each space group's standard setting. Each crystal was relaxed beforehand in r²SCAN+rVV10 in VASP. The learned potential PET-MAD ranked its faces and endings, and with D3 chose the arrangement, and but for magnetic metals and some other magnets set the film's thinning and inner displacements and each slab's far face, which DFT holds as they are. r²SCAN+rVV10 in our DFT code (PAW, 480 eV, dipole correction) relaxed up to 6 Å on each side of the interface, and the same atoms of each slab alone, for up to three pairs of endings. The values are those of the pair with the highest work of separation less the cost of its two cuts, which is the potential's less what the bare slabs gain in DFT. Band edges are those of the unstrained bulk crystals in HSE06, plus any spin–orbit shift from r²SCAN in VASP, lined up by the atoms' potentials in each slab's middle, and followed to the interface along any field there.", "check_against_measurements": {"summary": "The valence offsets were compared with published measurements on 103 pairs, whatever face was measured, and the conduction offsets on 40, many of them derived from measured gaps. They were 0.91 and 0.93 eV off (root mean square). Half of the valence offsets were within 0.38 eV, but 19 missed by over 1 eV, and the worst by 3.9 eV. Sorted afterwards, those with a face that is said to be made neutral by a partly filled plane, or with a warning of a field, did no better than predicting no change, and those with a gap of over 6 eV were about 1.2 eV off. The work and the dipole are unchecked. About a fifth of the library was added after this comparison: most of its magnets, ordered alloys and semimetals, every crystal of over 24 atoms, and those with Pr, Nd or a noble gas.", "properties": {"valence offset": {"bar": "missed, with a mean error in a change of 0.92 eV, against a bar of 0.35 and 1.76 for predicting no change", "least_change_taken_as_resolved": "0.95 eV"}, "conduction offset": {"bar": "missed, with a mean error in a change of 0.70 eV, against a bar of 0.35 and 1.42 for predicting no change", "least_change_taken_as_resolved": "0.95 eV"}}}, "known_limit": "Our DFT code often warns that a k-mesh, which is shifted off Γ, lacks the crystal's symmetry. For 107 bulk crystals with that warning, the HSE06 gaps were within 0.1 eV of VASP's. Its effect on the slabs is untested.", "warnings": ["Nothing tests how far the two crystals would react in time, or whether this interface could be grown. Other faces, endings or oxygen contents can give very different values."], "caution": "Some of these results are doubtful; see the notes after them.", "substrate": {"formula": "SrZrN2", "space_group": "R-3m", "lattice_lengths_A": [3.37, 3.37, 17.731], "face": "(10-14)", "cells_in_the_ending": 1, "outer_planes_before_relaxing": "SrZrN, N at 0.3 Å, SrZrN at 2.5 Å, N at 2.8 Å", "on_the_relaxed_bare_face": "each element's outermost atom lies at a depth of 0.0 Å for Sr, 0.2 Å for N and 0.4 Å for Zr", "hse06_gap_eV": 1.15, "r2scan_rvv10_gap_without_spin_orbit_coupling_eV": 0.6, "spin_orbit_coupling_included": true, "bare_ionisation_energy_eV": 3.5, "bare_electron_affinity_eV": 2.35}, "film": {"formula": "BaS3", "space_group": "P-42_1m", "lattice_lengths_A": [6.869, 6.869, 4.164], "face": "(001)", "cells_in_the_ending": 1, "outer_planes_before_relaxing": "S₂, S at 1.1 Å, Ba₂ at 2.0 Å, S at 2.9 Å (the cut goes through a plane of S₄, and leaves it partly filled, with S₂)", "on_the_relaxed_bare_face": "each element's outermost atom lies at a depth of 0.0 Å for S and 1.8 Å for Ba", "note": "The lattice lengths are the unstrained crystal's, and the bare levels the strained film's.", "hse06_gap_eV": 2.45, "r2scan_rvv10_gap_without_spin_orbit_coupling_eV": 1.77, "spin_orbit_coupling_included": true, "bare_ionisation_energy_eV": 6.44, "bare_electron_affinity_eV": 3.98}, "fit": "1 cell of BaS₃(001) on 2 of SrZrN₂(10-14), with [100] along [1-210], in 47.7 Å² and 120 atoms; the film is strained by +3.0% and −1.9% in the plane and −0.2% along its normal", "values": {"valence_offset_eV": -1.15, "conduction_offset_eV": 0.16, "work_of_separation_J_per_m2": 0.95, "shortest_distance_across_A": 1.76, "interface_dipole_eV": 1.79, "alignment": "straddling (type I), with the lower conduction edge in SrZrN₂ and the higher valence edge in SrZrN₂"}, "standard_errors": {}, "definitions": {"valence_offset_eV": "The film's valence edge less the substrate's.", "conduction_offset_eV": "The film's conduction edge less the substrate's.", "work_of_separation_J_per_m2": "The energy to part the interface into two relaxed slabs, with the film still strained.", "shortest_distance_across_A": "The shortest distance between an atom of the substrate and one of the film.", "interface_dipole_eV": "How far joining raises the film's levels against the substrate's, from where a common vacuum level puts them."}, "search": ["the learned potential PET-MAD, with D3's dispersion, relaxed 32 placings, and has a work of separation of 1.00 J/m² for this one", "SrZrN₂ ends, before relaxing and in one cell of its face, in SrZrN, N at 0.3 Å, SrZrN at 2.5 Å, N at 2.8 Å", "BaS₃ ends, before relaxing and in one cell of its face, in S₂, S at 1.1 Å, Ba₂ at 2.0 Å, S at 2.9 Å (the cut goes through a plane of S₄, and leaves it partly filled, with S₂)"], "other_endings": [], "bonding": "shortest distance across 1.76 Å (S–N, the film's atom first); contacts within 1.17 times their covalent radii and 0.7 Å of both atoms' shortest: S–N 2.1 per nm² at 1.76 Å, S–Zr 2.1 per nm² at 2.91 Å, S–Sr 2.1 per nm² at 2.99 Å", "structure": {"cell_A": [[6.739, 0.0, 0.0], [0.0, 7.076, 0.0], [0.0, 0.0, 60.48]], "symbols": "N Sr Zr N N Sr Zr N N Sr Zr N N Sr Zr N N Sr Zr N N Sr Zr N N Sr Zr N N Sr Zr N N Sr Zr N N Sr Zr N N Sr Zr N N Sr Zr N N Sr Zr N N Sr Zr N N Sr Zr N N Sr Zr N N Sr Zr N N Sr Zr N N Sr Zr N N Sr Zr N S S S Ba Ba S S S S S S Ba Ba S S S S S S Ba Ba S S S S S S Ba Ba S S S S S S Ba Ba S S S", "substrate_atoms": 80, "positions_from_the_learned_potential_A": [[3.36, 1.75, 7.79], [1.68, 6.74, 7.57], [1.69, 3.19, 8.0], [3.36, 4.77, 8.01], [1.68, 3.31, 10.08], [3.37, 1.27, 10.24], [3.37, 4.92, 10.2], [1.68, 6.38, 10.37], [3.37, 4.93, 12.5], [1.68, 2.92, 12.66], [1.68, 6.46, 12.66], [3.37, 0.91, 12.82], [1.68, 6.54, 14.93], [3.37, 4.52, 15.1], [3.37, 0.99, 15.1], [1.68, 2.51, 15.26], [3.37, 1.07, 17.37], [1.68, 6.13, 17.53], [1.68, 2.59, 17.53], [3.37, 4.11, 17.69], [1.68, 2.67, 19.81], [3.37, 0.66, 19.97], [3.37, 4.2, 19.97], [1.68, 5.72, 20.13], [3.37, 4.28, 22.25], [1.68, 2.26, 22.41], [1.68, 5.8, 22.41], [3.37, 0.25, 22.57], [1.68, 5.88, 24.68], [3.37, 3.87, 24.85], [3.37, 0.33, 24.85], [1.68, 1.85, 25.01], [3.36, 0.4, 27.12], [1.69, 5.5, 27.3], [1.71, 1.87, 27.26], [3.36, 3.44, 27.45], [1.63, 2.02, 29.42], [0.05, 0.06, 30.07], [0.04, 3.5, 29.51], [1.71, 4.98, 29.73], [6.73, 1.75, 7.79], [5.05, 6.74, 7.57], [5.06, 3.19, 8.0], [6.73, 4.77, 8.01], [5.05, 3.31, 10.08], [0.0, 1.27, 10.24], [6.74, 4.92, 10.2], [5.05, 6.38, 10.37], [6.74, 4.93, 12.5], [5.05, 2.92, 12.66], [5.05, 6.46, 12.66], [6.74, 0.91, 12.82], [5.05, 6.54, 14.93], [6.74, 4.52, 15.1], [6.74, 0.99, 15.1], [5.05, 2.51, 15.26], [6.74, 1.07, 17.37], [5.05, 6.13, 17.53], [5.05, 2.59, 17.53], [6.74, 4.11, 17.69], [5.05, 2.67, 19.81], [6.74, 0.66, 19.97], [6.74, 4.2, 19.97], [5.05, 5.72, 20.13], [6.74, 4.28, 22.25], [5.05, 2.26, 22.41], [5.05, 5.8, 22.41], [6.74, 0.25, 22.57], [5.05, 5.88, 24.68], [6.74, 3.87, 24.85], [6.74, 0.33, 24.85], [5.05, 1.85, 25.01], [0.01, 0.4, 27.09], [5.04, 5.51, 27.29], [5.04, 1.9, 27.33], [6.72, 3.48, 27.43], [5.13, 2.03, 29.47], [3.38, 0.09, 29.99], [3.25, 3.53, 29.67], [5.07, 5.2, 29.62], [1.53, 5.16, 52.91], [5.98, 0.63, 52.91], [0.38, 6.44, 51.74], [3.75, 6.44, 51.08], [0.39, 2.9, 51.05], [3.76, 2.9, 50.2], [4.96, 4.18, 49.1], [2.55, 1.62, 49.11], [1.6, 5.16, 48.83], [5.91, 0.64, 48.84], [0.39, 6.44, 47.73], [3.76, 6.44, 46.87], [0.39, 2.9, 46.87], [3.76, 2.9, 45.99], [4.99, 4.16, 44.89], [2.53, 1.64, 44.89], [1.58, 5.15, 44.69], [5.94, 0.66, 44.69], [0.39, 6.44, 43.59], [3.76, 6.44, 42.71], [0.39, 2.9, 42.71], [3.76, 2.9, 41.84], [4.99, 4.16, 40.73], [2.53, 1.64, 40.73], [1.58, 5.15, 40.54], [5.94, 0.66, 40.54], [0.39, 6.44, 39.43], [3.76, 6.44, 38.56], [0.39, 2.9, 38.56], [3.8, 2.93, 37.68], [4.99, 4.18, 36.49], [2.52, 1.6, 36.69], [1.65, 5.23, 36.13], [5.98, 0.67, 36.19], [0.41, 6.48, 35.03], [3.75, 6.68, 34.33], [0.55, 2.9, 34.34], [3.78, 2.72, 33.74], [5.02, 4.94, 31.36], [2.66, 2.08, 32.07]], "relaxed_positions_A": [[3.36, 1.75, 7.79], [1.68, 6.74, 7.57], [1.69, 3.19, 8.0], [3.36, 4.77, 8.01], [1.68, 3.31, 10.08], [3.37, 1.27, 10.24], [3.37, 4.92, 10.2], [1.68, 6.38, 10.37], [3.37, 4.93, 12.5], [1.68, 2.92, 12.66], [1.68, 6.46, 12.66], [3.37, 0.91, 12.82], [1.68, 6.54, 14.93], [3.37, 4.52, 15.1], [3.37, 0.99, 15.1], [1.68, 2.51, 15.26], [3.37, 1.07, 17.37], [1.68, 6.13, 17.53], [1.68, 2.59, 17.53], [3.37, 4.11, 17.69], [1.68, 2.67, 19.81], [3.37, 0.66, 19.97], [3.37, 4.2, 19.97], [1.68, 5.72, 20.13], [3.37, 4.28, 22.25], [1.68, 2.26, 22.41], [1.68, 5.8, 22.41], [3.37, 0.25, 22.57], [1.68, 5.88, 24.68], [3.37, 3.87, 24.85], [3.37, 0.33, 24.85], [1.68, 1.85, 25.01], [3.37, 0.42, 27.14], [1.69, 5.52, 27.3], [1.71, 1.87, 27.26], [3.36, 3.45, 27.46], [1.64, 2.04, 29.44], [0.05, 0.08, 30.01], [0.03, 3.51, 29.5], [1.73, 4.98, 29.75], [6.73, 1.75, 7.79], [5.05, 6.74, 7.57], [5.06, 3.19, 8.0], [6.73, 4.77, 8.01], [5.05, 3.31, 10.08], [0.0, 1.27, 10.24], [6.74, 4.92, 10.2], [5.05, 6.38, 10.37], [6.74, 4.93, 12.5], [5.05, 2.92, 12.66], [5.05, 6.46, 12.66], [6.74, 0.91, 12.82], [5.05, 6.54, 14.93], [6.74, 4.52, 15.1], [6.74, 0.99, 15.1], [5.05, 2.51, 15.26], [6.74, 1.07, 17.37], [5.05, 6.13, 17.53], [5.05, 2.59, 17.53], [6.74, 4.11, 17.69], [5.05, 2.67, 19.81], [6.74, 0.66, 19.97], [6.74, 4.2, 19.97], [5.05, 5.72, 20.13], [6.74, 4.28, 22.25], [5.05, 2.26, 22.41], [5.05, 5.8, 22.41], [6.74, 0.25, 22.57], [5.05, 5.88, 24.68], [6.74, 3.87, 24.85], [6.74, 0.33, 24.85], [5.05, 1.85, 25.01], [0.0, 0.41, 27.12], [5.04, 5.51, 27.3], [5.05, 1.88, 27.32], [6.72, 3.5, 27.43], [5.14, 2.04, 29.49], [3.4, 0.1, 29.97], [3.25, 3.53, 29.63], [5.08, 5.19, 29.67], [1.52, 5.17, 52.77], [5.96, 0.63, 52.76], [0.37, 6.44, 51.6], [3.74, 6.44, 50.94], [0.37, 2.9, 50.91], [3.74, 2.9, 50.06], [4.95, 4.18, 48.96], [2.54, 1.62, 48.97], [1.59, 5.16, 48.69], [5.9, 0.64, 48.69], [0.37, 6.44, 47.58], [3.74, 6.44, 46.73], [0.37, 2.9, 46.73], [3.75, 2.9, 45.85], [4.97, 4.16, 44.74], [2.51, 1.64, 44.74], [1.57, 5.15, 44.55], [5.92, 0.66, 44.55], [0.37, 6.44, 43.44], [3.74, 6.44, 42.57], [0.37, 2.9, 42.57], [3.75, 2.9, 41.69], [4.97, 4.16, 40.59], [2.51, 1.64, 40.59], [1.57, 5.15, 40.39], [5.92, 0.66, 40.39], [0.37, 6.44, 39.29], [3.74, 6.44, 38.42], [0.37, 2.9, 38.41], [3.76, 2.9, 37.6], [4.95, 4.16, 36.43], [2.5, 1.6, 36.59], [1.64, 5.21, 36.06], [5.94, 0.65, 36.1], [0.39, 6.47, 34.97], [3.74, 6.62, 34.13], [0.48, 2.94, 34.17], [3.81, 2.68, 33.75], [5.07, 5.04, 31.42], [2.66, 2.08, 32.08]], "largest_force_eV_per_A": 0.043}, "notes_on_the_results": {"warnings": ["BaS₃'s bare levels, and so the dipole, are those of its partly filled plane, and may be far from a real surface's. So may the line-up, where the crystals hardly bond.", "The joined cell has rearranged, moving an atom of S in BaS₃ by 1.2 Å, and another search could end elsewhere.", "The crystals have begun to react or mix, and the values include that. These atoms have lost at least half of their shortest bonds to their own crystal, and are bonded to the other: 1 S of BaS₃ (from S to N)."]}, "run_times": ["structure search with the learned potential PET-MAD and D3 (120 atoms): 159 s on 16 vCPUs (AMD EPYC).", "r²SCAN+rVV10 potentials and edges of a bulk crystal in our DFT code, 2 runs (4 to 8 atoms): 5 to 10 s each on 16 vCPUs (AMD EPYC, Intel Xeon).", "HSE06 band edges of a bulk crystal in our DFT code, 2 runs (4 to 8 atoms): 13 to 15 s each on 16 vCPUs (AMD EPYC, Intel Xeon).", "r²SCAN+rVV10 relaxation of a slab in our DFT code, 3 runs (40 to 120 atoms): 44 to 683 s each on 16 vCPUs (AMD EPYC, Intel Xeon).", "r²SCAN+rVV10 single point of a slab in our DFT code, 3 runs (40 to 120 atoms): 24 to 177 s each on 16 vCPUs (AMD EPYC, Intel Xeon)."]}